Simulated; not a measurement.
{"material": "Pm-3m LaSn₃(100) on Pna2₁ CdP₂(100)", "family": "metals on semiconductors and insulators", "design": {"substrate": "CdP2", "film": "LaSn3", "fit": 1}, "method": "One abrupt interface between two stoichiometric slabs in vacuum, at 0 K, with the film strained to the substrate. Each crystal was relaxed beforehand in r²SCAN+rVV10 in VASP. The learned potential PET-MAD ranked its faces and endings, and with D3 chose the arrangement, and but for a ferromagnet set the film's thinning and inner displacements and each slab's far face, which DFT holds as they are. r²SCAN+rVV10 in our DFT code (PAW, 480 eV, dipole correction) relaxed up to 6 Å on each side of the interface, and the same atoms of each slab alone, for up to three pairs of endings. The values are those of the pair with the highest work of separation less what its two cuts cost in the potential. Band edges are those of the unstrained bulk crystals in HSE06, plus any spin–orbit shift from r²SCAN in VASP, lined up by the atoms' potentials in each slab's middle, and followed to the interface along any field there.", "check_against_measurements": {"summary": "The barriers were compared with published measurements on 249 pairs, whatever face was measured and with a pair's two barriers related by its measured gap, and were 0.45 eV off for electrons and 0.53 for holes (root mean square), with the largest misses on wide gaps. Their differences between two substrates under one metal beat predicting none, though for electrons only narrowly without the gaps of over 5 eV, but those between two metals on one substrate didn't: they were 0.44 eV off against 0.38, though 70% of those measured at 0.2 eV or more had the right sign. The works were compared with those of 62 pairs, mostly from liquid drops on ceramics or glass and then raised by 28% (the median by which the solid metals' calculated surface energies exceed their liquids' measured surface tensions), and were 0.76 J/m² too high on average, most of all on nitrides, SiC and diamond, and their differences were worse than predicting none (1.04 against 0.54 J/m²). The dipole is unchecked. Where two metals' barriers were calculated to differ by 0.65 eV or more, the measured difference was typically a third of that, so a ranking of metals is the calculation's, and may not hold in real contacts. The 25 electron barriers that were calculated at 0.6 eV or less, with 1.5 eV or more for holes, were 0.5 eV too low on average. About a fifth of the library was added after this comparison: most of its magnets, ordered alloys and semimetals, every crystal of over 24 atoms, and those with Pr, Nd or a noble gas. Eleven electron barriers with those metals, seven of them Cr's, were then 0.77 eV off, or 0.43 without Cr on BN, which was 2.2 eV too low. Three more were stopped unfinished.", "properties": {"electron barrier": {"bar": "missed, with an error in a change of substrate of 0.63 eV, against a bar of 0.40 and 1.31 for predicting no change", "least_change_taken_as_resolved": "0.65 eV"}, "hole barrier": {"bar": "missed, with an error in a change of substrate of 0.80 eV, against a bar of 0.40 and 1.71 for predicting no change", "least_change_taken_as_resolved": "0.8 eV"}}, "failed": {"a barrier's change between two metals on one substrate": "an error of 0.44 eV, against a bar of 0.40 and 0.38 for predicting no change", "work of separation": "an error in a change of 1.04 J/m², against a bar of 0.45 and 0.54 for predicting no change"}}, "known_limit": "Against measurements of liquid metals on crystals with a gap, this method's works of separation did worse than predicting no change. They are those of ideal, clean faces, and can be many times the measured ones, above all on diamond, SiC and nitrides. Where a line on other endings gives only their values, their warnings weren't printed. Such an ending may have a field, charge in its bands, next to no gap or rearranged atoms, as about half of those in a test of junctions did.", "warnings": ["Nothing tests whether the two crystals would react, or whether this interface could be grown. Other faces, endings or oxygen contents can give very different values."], "substrate": {"formula": "CdP2", "space_group": "Pna2_1", "lattice_lengths_A": [9.919, 5.402, 5.17], "face": "(100)", "cells_in_the_ending": 1, "outer_planes_before_relaxing": "Cd, P at 0.3 Å, P₂ at 1.5 Å, P at 2.7 Å", "hse06_gap_eV": 2.12, "spin_orbit_coupling_included": true, "bare_ionisation_energy_eV": 5.06, "bare_electron_affinity_eV": 2.94}, "film": {"formula": "LaSn3", "space_group": "Pm-3m", "lattice_lengths_A": [4.781, 4.781, 4.781], "face": "(100)", "cells_in_the_ending": 1, "outer_planes_before_relaxing": "LaSn, Sn₂ at 2.4 Å", "bare_work_function_eV": 3.42}, "fit": "5 cells of LaSn₃(100) on 4 of CdP₂(100), with [02-1] along [001], in 111.7 Å² and 156 atoms; the film is strained by +1.1% and −3.3% in the plane and +1.4% along its normal", "values": {"electron_barrier_eV": 1.02, "hole_barrier_eV": 1.09, "work_of_separation_J_per_m2": 0.98, "shortest_distance_across_A": 2.68, "interface_dipole_eV": -0.55}, "standard_errors": {}, "definitions": {"electron_barrier_eV": "The substrate's conduction edge less the Fermi level.", "hole_barrier_eV": "The Fermi level less the substrate's valence edge.", "work_of_separation_J_per_m2": "The energy to part the interface into two relaxed slabs, with the film still strained.", "shortest_distance_across_A": "The shortest distance between an atom of the substrate and one of the film.", "interface_dipole_eV": "How far joining raises the film's levels against the substrate's, from where a common vacuum level puts them."}, "search": ["the learned potential PET-MAD, with D3's dispersion, relaxed 32 placings of 2 pairs of endings, and has a work of separation of 1.06 J/m² for this one", "CdP₂ ends, before relaxing and in one cell of its face, in Cd, P at 0.3 Å, P₂ at 1.5 Å, P at 2.7 Å", "LaSn₃ ends, before relaxing and in one cell of its face, in LaSn, Sn₂ at 2.4 Å"], "other_endings": ["in the same DFT with LaSn₃ ending in Sn₂, LaSn at 2.4 Å, which ranks 0.14 J/m² behind: electron barrier 1.06 eV, hole barrier 1.06 eV, dipole +0.52 eV and work of separation 0.83 J/m²"], "bonding": "shortest distance across 2.68 Å (Sn–P, the film's atom first); contacts within 1.17 times their covalent radii and 0.7 Å of both atoms' shortest: Sn–P 0.9 per nm² at 2.68 Å, Sn–Cd 3.6 per nm² at 2.90–3.10 Å, La–P 3.6 per nm² at 3.00–3.32 Å, La–Cd 4.5 per nm² at 3.19–3.71 Å", "structure": {"cell_A": [[10.34, 0.0, 0.0], [0.0, 10.805, 0.0], [0.0, 0.0, 46.08]], "symbols": "Cd P P P P Cd Cd P P P P Cd Cd P P P P Cd Cd P P P P Cd Cd P P P P Cd Cd P P P P Cd Cd P P P P Cd Cd P P P P Cd Cd P P P P Cd Cd P P P P Cd Cd P P P P Cd Cd P P P P Cd Cd P P P P Cd Cd P P P P Cd Cd P P P P Cd Cd P P P P Cd Sn Sn La Sn Sn Sn La Sn Sn Sn La Sn Sn Sn La Sn Sn Sn La Sn Sn Sn La Sn Sn Sn La Sn Sn Sn La Sn Sn Sn La Sn Sn Sn La Sn Sn Sn La Sn Sn Sn La Sn Sn Sn La Sn Sn Sn La Sn Sn Sn La Sn", "substrate_atoms": 96, "positions_from_the_learned_potential_A": [[2.79, 0.64, 7.23], [4.52, 2.5, 6.95], [3.41, 3.84, 8.24], [0.71, 1.5, 8.39], [1.79, 3.02, 9.5], [0.01, 4.85, 9.84], [2.59, 2.16, 11.73], [4.38, 0.32, 12.07], [3.36, 4.18, 13.19], [0.77, 1.23, 13.31], [1.79, 5.08, 14.44], [0.0, 3.24, 14.77], [2.59, 0.54, 16.69], [4.38, 2.38, 17.03], [3.36, 3.93, 18.15], [0.77, 1.48, 18.27], [1.79, 3.02, 19.4], [0.0, 4.86, 19.73], [2.45, 2.15, 21.75], [4.26, 0.31, 21.97], [3.36, 4.25, 23.08], [0.68, 1.11, 23.47], [1.98, 5.32, 24.4], [0.24, 3.45, 24.68], [2.79, 6.05, 7.23], [4.52, 7.9, 6.95], [3.41, 9.24, 8.24], [0.71, 6.9, 8.39], [1.79, 8.42, 9.5], [0.01, 10.25, 9.84], [2.59, 7.56, 11.73], [4.38, 5.72, 12.07], [3.36, 9.58, 13.19], [0.77, 6.63, 13.31], [1.79, 10.49, 14.44], [0.0, 8.64, 14.77], [2.59, 5.94, 16.69], [4.38, 7.79, 17.03], [3.36, 9.33, 18.15], [0.77, 6.88, 18.27], [1.79, 8.42, 19.4], [0.0, 10.26, 19.73], [2.63, 7.64, 21.64], [4.39, 5.76, 21.92], [3.39, 9.56, 23.2], [0.81, 6.72, 23.23], [1.71, 10.28, 24.5], [9.77, 8.45, 24.55], [7.96, 0.64, 7.23], [9.69, 2.5, 6.95], [8.58, 3.84, 8.24], [5.88, 1.5, 8.39], [6.96, 3.02, 9.5], [5.18, 4.85, 9.84], [7.76, 2.16, 11.73], [9.55, 0.32, 12.07], [8.53, 4.18, 13.19], [5.94, 1.23, 13.31], [6.96, 5.08, 14.44], [5.17, 3.24, 14.77], [7.76, 0.54, 16.69], [9.55, 2.38, 17.03], [8.53, 3.93, 18.15], [5.94, 1.48, 18.27], [6.96, 3.02, 19.4], [5.17, 4.86, 19.73], [7.8, 2.19, 21.62], [9.55, 0.35, 21.99], [8.66, 4.15, 23.08], [5.89, 1.26, 23.13], [7.08, 5.08, 24.29], [5.23, 3.23, 24.58], [7.96, 6.05, 7.23], [9.69, 7.9, 6.95], [8.58, 9.24, 8.24], [5.88, 6.9, 8.39], [6.96, 8.42, 9.5], [5.18, 10.25, 9.84], [7.76, 7.56, 11.73], [9.55, 5.72, 12.07], [8.53, 9.58, 13.19], [5.94, 6.63, 13.31], [6.96, 10.49, 14.44], [5.17, 8.64, 14.77], [7.76, 5.94, 16.69], [9.55, 7.79, 17.03], [8.53, 9.33, 18.15], [5.94, 6.88, 18.27], [6.96, 8.42, 19.4], [5.17, 10.26, 19.73], [7.84, 7.47, 21.52], [9.64, 5.71, 21.97], [8.31, 9.65, 22.91], [6.06, 6.57, 23.11], [7.0, 10.67, 24.35], [5.32, 8.49, 24.58], [2.17, 6.27, 39.13], [9.4, 7.33, 39.13], [1.12, 8.42, 36.43], [0.1, 5.18, 37.0], [2.16, 6.25, 34.16], [9.4, 7.33, 34.16], [1.12, 8.41, 31.73], [0.09, 5.17, 31.73], [2.13, 6.23, 29.44], [9.38, 7.41, 29.36], [1.26, 8.35, 27.09], [10.29, 5.04, 27.19], [4.23, 1.94, 39.13], [1.13, 3.01, 39.13], [3.19, 4.1, 36.43], [2.16, 0.86, 37.0], [4.23, 1.93, 34.16], [1.12, 3.01, 34.16], [3.19, 4.09, 31.73], [2.16, 0.85, 31.73], [4.22, 1.99, 29.34], [1.1, 3.0, 29.3], [3.09, 4.26, 26.99], [2.18, 0.94, 26.78], [8.37, 4.11, 39.13], [5.27, 5.17, 39.13], [7.33, 6.26, 36.43], [6.3, 3.02, 37.0], [8.36, 4.09, 34.16], [5.26, 5.17, 34.16], [7.33, 6.25, 31.73], [6.29, 3.01, 31.73], [8.39, 4.06, 29.37], [5.24, 5.18, 29.37], [7.32, 6.24, 27.04], [6.23, 3.06, 27.26], [0.1, 10.59, 39.13], [7.34, 0.84, 39.13], [9.39, 1.94, 36.43], [8.37, 9.5, 37.0], [0.09, 10.57, 34.16], [7.33, 0.85, 34.16], [9.4, 1.93, 31.73], [8.36, 9.49, 31.73], [0.13, 10.55, 29.32], [7.31, 0.83, 29.43], [9.27, 1.71, 27.05], [8.48, 9.32, 27.06], [6.3, 8.43, 39.13], [3.2, 9.49, 39.13], [5.26, 10.58, 36.43], [4.23, 7.34, 37.0], [6.29, 8.41, 34.16], [3.19, 9.49, 34.16], [5.26, 10.57, 31.73], [4.23, 7.33, 31.73], [6.24, 8.44, 29.34], [3.23, 9.59, 29.29], [5.39, 10.72, 26.96], [4.33, 7.46, 27.1]], "relaxed_positions_A": [[2.79, 0.64, 7.23], [4.52, 2.5, 6.95], [3.41, 3.84, 8.24], [0.71, 1.5, 8.39], [1.79, 3.02, 9.5], [0.01, 4.85, 9.84], [2.59, 2.16, 11.73], [4.38, 0.32, 12.07], [3.36, 4.18, 13.19], [0.77, 1.23, 13.31], [1.79, 5.08, 14.44], [0.0, 3.24, 14.77], [2.59, 0.54, 16.69], [4.38, 2.38, 17.03], [3.36, 3.93, 18.15], [0.77, 1.48, 18.27], [1.79, 3.02, 19.4], [0.0, 4.86, 19.73], [2.42, 2.15, 21.76], [4.25, 0.31, 21.95], [3.33, 4.22, 23.13], [0.65, 1.11, 23.42], [1.98, 5.35, 24.43], [0.28, 3.42, 24.76], [2.79, 6.05, 7.23], [4.52, 7.9, 6.95], [3.41, 9.24, 8.24], [0.71, 6.9, 8.39], [1.79, 8.42, 9.5], [0.01, 10.25, 9.84], [2.59, 7.56, 11.73], [4.38, 5.72, 12.07], [3.36, 9.58, 13.19], [0.77, 6.63, 13.31], [1.79, 10.49, 14.44], [0.0, 8.64, 14.77], [2.59, 5.94, 16.69], [4.38, 7.79, 17.03], [3.36, 9.33, 18.15], [0.77, 6.88, 18.27], [1.79, 8.42, 19.4], [0.0, 10.26, 19.73], [2.63, 7.59, 21.64], [4.38, 5.71, 21.95], [3.36, 9.55, 23.16], [0.79, 6.7, 23.22], [1.7, 10.3, 24.46], [9.81, 8.4, 24.62], [7.96, 0.64, 7.23], [9.69, 2.5, 6.95], [8.58, 3.84, 8.24], [5.88, 1.5, 8.39], [6.96, 3.02, 9.5], [5.18, 4.85, 9.84], [7.76, 2.16, 11.73], [9.55, 0.32, 12.07], [8.53, 4.18, 13.19], [5.94, 1.23, 13.31], [6.96, 5.08, 14.44], [5.17, 3.24, 14.77], [7.76, 0.54, 16.69], [9.55, 2.38, 17.03], [8.53, 3.93, 18.15], [5.94, 1.48, 18.27], [6.96, 3.02, 19.4], [5.17, 4.86, 19.73], [7.8, 2.18, 21.63], [9.52, 0.3, 21.99], [8.65, 4.12, 23.15], [5.88, 1.27, 23.1], [7.06, 5.07, 24.34], [5.18, 3.16, 24.64], [7.96, 6.05, 7.23], [9.69, 7.9, 6.95], [8.58, 9.24, 8.24], [5.88, 6.9, 8.39], [6.96, 8.42, 9.5], [5.18, 10.25, 9.84], [7.76, 7.56, 11.73], [9.55, 5.72, 12.07], [8.53, 9.58, 13.19], [5.94, 6.63, 13.31], [6.96, 10.49, 14.44], [5.17, 8.64, 14.77], [7.76, 5.94, 16.69], [9.55, 7.79, 17.03], [8.53, 9.33, 18.15], [5.94, 6.88, 18.27], [6.96, 8.42, 19.4], [5.17, 10.26, 19.73], [7.81, 7.46, 21.56], [9.62, 5.67, 21.99], [8.3, 9.61, 22.99], [6.03, 6.54, 23.14], [6.91, 10.65, 24.35], [5.27, 8.5, 24.6], [2.17, 6.32, 39.35], [9.41, 7.39, 39.35], [1.13, 8.48, 36.64], [0.1, 5.24, 37.21], [2.16, 6.31, 34.37], [9.4, 7.39, 34.37], [1.13, 8.47, 31.95], [0.09, 5.23, 31.95], [2.12, 6.28, 29.55], [9.35, 7.51, 29.46], [1.27, 8.54, 27.24], [10.33, 5.19, 27.3], [4.24, 2.0, 39.35], [1.14, 3.06, 39.35], [3.2, 4.16, 36.64], [2.17, 0.91, 37.21], [4.23, 1.99, 34.37], [1.13, 3.07, 34.37], [3.2, 4.15, 31.95], [2.16, 0.91, 31.95], [4.25, 2.0, 29.47], [1.15, 3.05, 29.47], [3.08, 4.24, 27.05], [2.25, 0.97, 26.63], [8.38, 4.16, 39.35], [5.27, 5.22, 39.35], [7.33, 6.32, 36.64], [6.3, 3.08, 37.21], [8.37, 4.15, 34.37], [5.26, 5.23, 34.37], [7.33, 6.31, 31.95], [6.3, 3.07, 31.95], [8.39, 4.13, 29.51], [5.24, 5.22, 29.5], [7.31, 6.32, 27.05], [6.25, 3.09, 27.35], [0.1, 10.65, 39.35], [7.34, 0.9, 39.35], [9.4, 1.99, 36.64], [8.37, 9.56, 37.21], [0.09, 10.63, 34.37], [7.33, 0.91, 34.37], [9.4, 1.99, 31.95], [8.37, 9.55, 31.95], [0.14, 10.62, 29.56], [7.35, 0.84, 29.59], [9.38, 1.74, 27.25], [8.46, 9.38, 26.99], [6.31, 8.49, 39.35], [3.2, 9.55, 39.35], [5.26, 10.64, 36.64], [4.24, 7.4, 37.21], [6.3, 8.47, 34.37], [3.2, 9.55, 34.37], [5.26, 10.63, 31.95], [4.23, 7.39, 31.95], [6.2, 8.45, 29.47], [3.23, 9.69, 29.5], [5.43, 10.69, 27.05], [4.29, 7.43, 27.12]], "largest_force_eV_per_A": 0.024}, "run_times": ["structure search with the learned potential PET-MAD and D3 (156 atoms): 253 s on 16 vCPUs (AMD EPYC).", "r²SCAN+rVV10 potentials and edges of a bulk crystal in our DFT code (12 atoms): 7 s on 16 vCPUs (AMD EPYC).", "HSE06 band edges of a bulk crystal in our DFT code (12 atoms): 13 s on 16 vCPUs (AMD EPYC).", "r²SCAN+rVV10 relaxation of a slab in our DFT code, 5 runs (60 to 156 atoms): 51 to 290 s each on 16 vCPUs (AMD EPYC, Intel Xeon).", "r²SCAN+rVV10 single point of a slab in our DFT code, 2 runs (156 atoms): 251 to 502 s each on 60 vCPUs (AMD EPYC, Intel Xeon).", "r²SCAN+rVV10 single point of a slab in our DFT code, 3 runs (60 to 96 atoms): 71 to 138 s each on 16 vCPUs (AMD EPYC, Intel Xeon)."]}